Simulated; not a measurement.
{"material": "Fm-3m PaN(100) on Fd-3m MgAl₂O₄(100)", "family": "metals on semiconductors and insulators", "design": {"substrate": "MgAl2O4", "film": "PaN", "fit": 1}, "method": "One abrupt interface between two stoichiometric slabs in vacuum, at 0 K, with the film strained to the substrate. Indices are on the axes of each space group's standard setting. Each crystal was relaxed beforehand in r²SCAN+rVV10 in VASP. The learned potential PET-MAD ranked its faces and endings, and with D3 chose the arrangement, and but for magnetic metals and some other magnets set the film's thinning and inner displacements and each slab's far face, which DFT holds as they are. r²SCAN+rVV10 in our DFT code (PAW, 480 eV, dipole correction) relaxed up to 6 Å on each side of the interface, and the same atoms of each slab alone, for up to three pairs of endings. The values are those of the pair with the highest work of separation less the cost of its two cuts, which is the potential's less what the bare slabs gain in DFT. That pair's bare substrate is then looked up in a table, made once beforehand, of the slabs that this library's calculations relaxed for the same cut of that face. The lowest in the same cell and on the same k-mesh is taken, unless one on another mesh, or in a smaller cell that tiles this one, is clearly lower. Any with more paired anions is passed over. The table's slab is run as it stands, in this cell and on this k-mesh, and here it's 0.81 J/m² lower than the search's own. So the work of separation, the substrate's bare levels and the dipole are that slab's. The bare film is the search's own, and may not be its lowest. The field that carries the joined cell's band edges to the interface is still fitted with the search's own slab. Band edges are those of the unstrained bulk crystals in HSE06, plus any spin–orbit shift, lined up by the atoms' potentials in each slab's middle, and followed to the interface along any field there.", "check_against_measurements": {"summary": "The barriers were compared with published measurements on 249 pairs, whatever face was measured and with a pair's two barriers related by its measured gap, and were 0.45 eV off for electrons and 0.53 for holes (root mean square), with the largest misses on wide gaps. Their differences between two substrates under one metal beat predicting none, though for electrons only narrowly without the gaps of over 5 eV, but those between two metals on one substrate didn't: they were 0.44 eV off against 0.38, though 70% of those measured at 0.2 eV or more had the right sign. The works were compared with those of 62 pairs, mostly from liquid drops on ceramics or glass and then raised by 28% (the median by which the solid metals' calculated surface energies exceed their liquids' measured surface tensions), and were 0.76 J/m² too high on average, most of all on nitrides, SiC and diamond, and their differences were worse than predicting none (1.04 against 0.54 J/m²). The dipole is unchecked. Where two metals' barriers were calculated to differ by 0.65 eV or more, the measured difference was typically a third of that, so a ranking of metals is the calculation's, and may not hold in real contacts. The 25 electron barriers that were calculated at 0.6 eV or less, with 1.5 eV or more for holes, were 0.5 eV too low on average. About a fifth of the library was added after this comparison: most of its magnets, ordered alloys and semimetals, every crystal of over 24 atoms, and those with Pr, Nd or a noble gas. Eleven electron barriers with those metals, seven of them Cr's, were then 0.77 eV off, or 0.43 without Cr on BN, which was 2.2 eV too low. Three more were stopped unfinished.", "properties": {"electron barrier": {"bar": "missed, with an error in a change of substrate of 0.63 eV, against a bar of 0.40 and 1.31 for predicting no change", "least_change_taken_as_resolved": "0.65 eV"}, "hole barrier": {"bar": "missed, with an error in a change of substrate of 0.80 eV, against a bar of 0.40 and 1.71 for predicting no change", "least_change_taken_as_resolved": "0.8 eV"}}, "failed": {"a barrier's change between two metals on one substrate": "an error of 0.44 eV, against a bar of 0.40 and 0.38 for predicting no change", "work of separation": "an error in a change of 1.04 J/m², against a bar of 0.45 and 0.54 for predicting no change"}}, "known_limit": "Against measurements of liquid metals on crystals with a gap, this method's works of separation did worse than predicting no change. They are those of ideal, clean faces, and can be many times the measured ones, above all on diamond, SiC and nitrides. Our DFT code often warns that a k-mesh, which is shifted off Γ, lacks the crystal's symmetry. For 107 bulk crystals with that warning, the HSE06 gaps were within 0.1 eV of VASP's. Its effect on the slabs is untested.", "warnings": ["Nothing tests how far the two crystals would react in time, or whether this interface could be grown. Other faces, endings or oxygen contents can give very different values."], "caution": "Some of these results are doubtful; see the notes after them.", "substrate": {"formula": "MgAl2O4", "space_group": "Fd-3m", "lattice_lengths_A": [8.062, 8.062, 8.062], "face": "(100)", "cells_in_the_ending": 1, "outer_planes_before_relaxing": "AlO₂, Mg at 1.1 Å, Al₂O₄ at 2.1 Å (the cut goes through a plane of Al₂O₄, and leaves it partly filled, with AlO₂)", "on_the_relaxed_bare_face": "each element's outermost atom lies at a depth of 0.0 Å for O, 1.0 Å for Al and 1.2 Å for Mg", "hse06_gap_eV": 7.27, "r2scan_rvv10_gap_without_spin_orbit_coupling_eV": 6.22, "spin_orbit_coupling_included": false, "bare_ionisation_energy_eV": 8.99, "bare_electron_affinity_eV": 1.72}, "film": {"formula": "PaN", "space_group": "Fm-3m", "lattice_lengths_A": [4.935, 4.935, 4.935], "face": "(100)", "cells_in_the_ending": 1, "outer_planes_before_relaxing": "PaN, PaN at 2.5 Å", "on_the_relaxed_bare_face": "each element's outermost atom lies at a depth of 0.0 Å for N and 0.1 Å for Pa", "note": "The lattice lengths are the unstrained crystal's, and the bare levels the strained film's.", "bare_work_function_eV": 2.57}, "fit": "5 cells of PaN(100) on 2 of MgAl₂O₄(100), with [031] along [001], in 65.0 Å² and 176 atoms; the film is strained by +3.3% and +3.3% in the plane and −2.7% along its normal", "values": {"electron_barrier_eV": 2.5, "hole_barrier_eV": 4.77, "work_of_separation_J_per_m2": 1.62, "shortest_distance_across_A": 2.14, "interface_dipole_eV": -1.64}, "standard_errors": {}, "definitions": {"electron_barrier_eV": "The substrate's conduction edge less the Fermi level.", "hole_barrier_eV": "The Fermi level less the substrate's valence edge.", "work_of_separation_J_per_m2": "The energy to part the interface into two relaxed slabs, with the film still strained.", "shortest_distance_across_A": "The shortest distance between an atom of the substrate and one of the film.", "interface_dipole_eV": "How far joining raises the film's levels against the substrate's, from where a common vacuum level puts them."}, "search": ["the learned potential PET-MAD, with D3's dispersion, relaxed 32 placings, and has a work of separation of 2.44 J/m² for this one, against its own bare slabs", "MgAl₂O₄ ends, before relaxing and in one cell of its face, in AlO₂, Mg at 1.1 Å, Al₂O₄ at 2.1 Å (the cut goes through a plane of Al₂O₄, and leaves it partly filled, with AlO₂)", "PaN ends, before relaxing and in one cell of its face, in PaN, PaN at 2.5 Å"], "other_endings": [], "bonding": "shortest distance across 2.14 Å (Pa–O, the film's atom first); contacts within 1.17 times their covalent radii and 0.7 Å of both atoms' shortest: Pa–O 6.2 per nm² at 2.14–2.27 Å, Pa–Mg 1.5 per nm² at 3.29 Å", "structure": {"cell_A": [[5.7, 5.7, 0.0], [-5.7, 5.7, 0.0], [0.0, 0.0, 44.8]], "symbols": "O Al O Mg O O Al Al O O Mg O O Al Al O O Mg O O Al Al O O Mg O O Al Al O O Mg O O Al Al O O Mg O O Al Al O O Mg O O Al Al O O Mg O O Al Al O O Mg O Al O O Al O Mg O O Al Al O O Mg O O Al Al O O Mg O O Al Al O O Mg O O Al Al O O Mg O O Al Al O O Mg O O Al Al O O Mg O O Al Al O O Mg O O Al Al O O Mg O Al O Pa N Pa N Pa N Pa N Pa N Pa N Pa N Pa N Pa N Pa N Pa N Pa N Pa N Pa N Pa N Pa N Pa N Pa N Pa N Pa N Pa N Pa N Pa N Pa N Pa N", "substrate_atoms": 126, "positions_from_the_learned_potential_A": [[1.28, 3.2, 7.2], [-0.04, 3.94, 7.84], [4.09, 4.57, 7.75], [2.75, 3.1, 8.37], [-0.09, 1.12, 9.45], [0.09, 4.37, 9.58], [-1.52, 5.61, 9.48], [-4.35, 5.75, 9.81], [2.71, 4.44, 9.82], [-2.92, 6.97, 9.55], [0.01, 2.7, 10.62], [-4.14, 5.78, 11.61], [-1.61, 5.71, 11.49], [-2.83, 7.15, 11.64], [2.83, 4.28, 11.66], [-1.58, 8.55, 11.74], [1.57, 2.84, 11.76], [-0.06, 5.7, 12.66], [2.85, 4.12, 13.55], [-2.85, 7.28, 13.55], [1.43, 2.85, 13.66], [-1.43, 8.55, 13.66], [0.0, 1.58, 13.77], [-0.0, 9.82, 13.77], [-2.85, 5.7, 14.67], [-1.27, 8.55, 15.57], [1.27, 2.85, 15.57], [-0.0, 4.28, 15.68], [0.0, 1.43, 15.68], [-4.43, 5.7, 15.78], [-1.27, 5.7, 15.78], [-2.85, 8.55, 16.68], [-0.0, 6.97, 17.58], [-0.0, 10.13, 17.58], [-1.43, 5.7, 17.69], [-4.28, 5.7, 17.69], [2.85, 4.43, 17.8], [-2.85, 6.97, 17.8], [-0.0, 8.55, 18.7], [-4.12, 5.7, 19.6], [-1.58, 5.7, 19.6], [-2.85, 7.13, 19.71], [2.85, 4.28, 19.71], [-1.58, 8.55, 19.82], [1.58, 2.85, 19.82], [-0.0, 11.35, 20.7], [2.85, 4.11, 21.63], [-2.84, 7.28, 21.63], [1.45, 2.85, 21.68], [-1.43, 8.53, 21.75], [0.03, 1.6, 21.73], [0.04, 4.12, 21.76], [-2.75, 5.7, 22.75], [-1.33, 8.54, 23.8], [1.24, 2.83, 23.67], [0.03, 4.32, 23.58], [0.0, 1.38, 23.53], [-4.42, 5.72, 23.83], [-1.15, 5.66, 23.83], [2.74, 2.77, 24.95], [2.11, 4.33, 26.07], [-3.9, 5.15, 25.5], [-3.34, 6.82, 26.03], [1.28, 8.9, 7.2], [-0.04, 9.64, 7.84], [-1.61, 4.57, 7.75], [-2.95, 3.1, 8.37], [-0.09, 6.82, 9.45], [0.09, 10.07, 9.58], [4.18, 5.61, 9.48], [1.35, 5.75, 9.81], [-2.99, 4.44, 9.82], [2.79, 6.97, 9.55], [0.01, 8.4, 10.62], [1.56, 5.78, 11.61], [4.09, 5.71, 11.49], [2.87, 7.15, 11.64], [-2.87, 4.28, 11.66], [-1.58, 2.85, 11.74], [1.57, 8.54, 11.76], [5.64, 5.7, 12.66], [-2.85, 4.12, 13.55], [2.85, 7.28, 13.55], [1.43, 8.55, 13.66], [-1.43, 2.85, 13.66], [0.0, 7.28, 13.77], [-0.0, 4.12, 13.77], [2.85, 5.7, 14.67], [-1.27, 2.85, 15.57], [1.27, 8.55, 15.57], [-0.0, 9.98, 15.68], [-0.0, 7.13, 15.68], [1.27, 5.7, 15.78], [4.43, 5.7, 15.78], [2.85, 8.55, 16.68], [-0.0, 1.27, 17.58], [-0.0, 4.43, 17.58], [4.28, 5.7, 17.69], [1.43, 5.7, 17.69], [-2.85, 4.43, 17.8], [2.85, 6.97, 17.8], [-0.0, 2.85, 18.7], [1.58, 5.7, 19.6], [4.12, 5.7, 19.6], [2.85, 7.13, 19.71], [-2.85, 4.28, 19.71], [-1.58, 2.85, 19.82], [1.58, 8.55, 19.82], [0.0, 5.75, 20.7], [-2.85, 4.13, 21.62], [2.85, 7.3, 21.62], [1.4, 8.56, 21.76], [-1.43, 2.86, 21.67], [-0.01, 7.28, 21.89], [-0.04, 9.8, 21.87], [2.88, 5.7, 22.7], [-1.2, 2.86, 23.6], [1.23, 8.58, 23.68], [-0.13, 10.0, 23.8], [-0.02, 7.11, 23.88], [1.33, 5.66, 23.91], [4.49, 5.77, 23.71], [-2.76, 2.79, 24.72], [0.04, 10.33, 25.77], [2.02, 6.09, 25.64], [0.37, 7.01, 25.84], [0.2, 7.37, 37.53], [-2.05, 8.36, 37.6], [-2.09, 8.52, 35.21], [0.21, 7.37, 35.29], [0.2, 7.4, 32.81], [-2.08, 8.54, 32.81], [-2.06, 8.58, 30.41], [0.19, 7.41, 30.39], [0.18, 7.36, 27.94], [-1.89, 8.61, 28.14], [4.76, 5.09, 37.53], [2.51, 6.08, 37.6], [2.47, 6.24, 35.21], [4.77, 5.09, 35.29], [4.76, 5.12, 32.81], [2.48, 6.26, 32.81], [2.52, 6.24, 30.39], [4.75, 5.14, 30.27], [4.89, 5.05, 27.78], [2.34, 6.34, 28.12], [-3.22, 6.23, 37.53], [0.23, 1.52, 37.6], [0.19, 1.68, 35.21], [-3.21, 6.23, 35.29], [-3.22, 6.26, 32.81], [0.2, 1.7, 32.81], [0.17, 1.67, 30.4], [-3.24, 6.27, 30.43], [-3.13, 6.35, 28.09], [0.02, 1.79, 28.14], [1.34, 3.95, 37.53], [-0.91, 4.94, 37.6], [-0.95, 5.1, 35.21], [1.35, 3.95, 35.29], [1.34, 3.98, 32.81], [-0.94, 5.12, 32.81], [-0.93, 5.12, 30.45], [1.32, 4.0, 30.4], [1.33, 3.97, 28.04], [-1.0, 5.04, 28.18], [-2.08, 2.81, 37.53], [1.37, 9.5, 37.6], [1.33, 9.66, 35.21], [-2.07, 2.81, 35.29], [-2.08, 2.84, 32.81], [1.34, 9.68, 32.81], [1.32, 9.68, 30.44], [-2.1, 2.84, 30.3], [-2.15, 2.88, 27.95], [1.34, 9.61, 28.24]], "relaxed_positions_A": [[1.28, 3.2, 7.2], [-0.04, 3.94, 7.84], [4.09, 4.57, 7.75], [2.75, 3.1, 8.37], [-0.09, 1.12, 9.45], [0.09, 4.37, 9.58], [-1.52, 5.61, 9.48], [-4.35, 5.75, 9.81], [2.71, 4.44, 9.82], [-2.92, 6.97, 9.55], [0.01, 2.7, 10.62], [-4.14, 5.78, 11.61], [-1.61, 5.71, 11.49], [-2.83, 7.15, 11.64], [2.83, 4.28, 11.66], [-1.58, 8.55, 11.74], [1.57, 2.84, 11.76], [-0.06, 5.7, 12.66], [2.85, 4.12, 13.55], [-2.85, 7.28, 13.55], [1.43, 2.85, 13.66], [-1.43, 8.55, 13.66], [0.0, 1.58, 13.77], [0.0, 9.82, 13.77], [-2.85, 5.7, 14.67], [-1.27, 8.55, 15.57], [1.27, 2.85, 15.57], [0.0, 4.28, 15.68], [0.0, 1.43, 15.68], [-4.43, 5.7, 15.78], [-1.27, 5.7, 15.78], [-2.85, 8.55, 16.68], [0.0, 6.97, 17.58], [0.0, 10.13, 17.58], [-1.43, 5.7, 17.69], [-4.28, 5.7, 17.69], [2.85, 4.43, 17.8], [-2.85, 6.97, 17.8], [0.0, 8.55, 18.7], [-4.12, 5.7, 19.6], [-1.58, 5.7, 19.6], [-2.85, 7.13, 19.71], [2.85, 4.28, 19.71], [-1.58, 8.55, 19.82], [1.58, 2.85, 19.82], [-0.0, 11.35, 20.72], [2.85, 4.11, 21.63], [-2.84, 7.27, 21.63], [1.46, 2.85, 21.69], [-1.43, 8.53, 21.77], [0.03, 1.61, 21.73], [0.04, 4.13, 21.77], [-2.75, 5.7, 22.77], [-1.34, 8.53, 23.8], [1.25, 2.83, 23.66], [0.04, 4.33, 23.59], [0.0, 1.38, 23.53], [-4.42, 5.7, 23.81], [-1.15, 5.66, 23.83], [2.73, 2.76, 24.97], [2.16, 4.33, 26.09], [-3.97, 5.15, 25.51], [-3.5, 6.83, 26.04], [1.28, 8.9, 7.2], [-0.04, 9.64, 7.84], [-1.61, 4.57, 7.75], [-2.95, 3.1, 8.37], [-0.09, 6.82, 9.45], [0.09, 10.07, 9.58], [4.18, 5.61, 9.48], [1.35, 5.75, 9.81], [-2.99, 4.44, 9.82], [2.79, 6.97, 9.55], [0.01, 8.4, 10.62], [1.56, 5.78, 11.61], [4.09, 5.71, 11.49], [2.87, 7.15, 11.64], [-2.87, 4.28, 11.66], [-1.58, 2.85, 11.74], [1.57, 8.54, 11.76], [5.64, 5.7, 12.66], [-2.85, 4.12, 13.55], [2.85, 7.28, 13.55], [1.43, 8.55, 13.66], [-1.43, 2.85, 13.66], [0.0, 7.28, 13.77], [0.0, 4.12, 13.77], [2.85, 5.7, 14.67], [-1.27, 2.85, 15.57], [1.27, 8.55, 15.57], [0.0, 9.98, 15.68], [0.0, 7.13, 15.68], [1.27, 5.7, 15.78], [4.43, 5.7, 15.78], [2.85, 8.55, 16.68], [0.0, 1.27, 17.58], [0.0, 4.43, 17.58], [4.28, 5.7, 17.69], [1.43, 5.7, 17.69], [-2.85, 4.43, 17.8], [2.85, 6.97, 17.8], [0.0, 2.85, 18.7], [1.58, 5.7, 19.6], [4.12, 5.7, 19.6], [2.85, 7.13, 19.71], [-2.85, 4.28, 19.71], [-1.58, 2.85, 19.82], [1.58, 8.55, 19.82], [0.0, 5.75, 20.71], [-2.85, 4.13, 21.62], [2.85, 7.29, 21.62], [1.4, 8.56, 21.78], [-1.43, 2.86, 21.68], [-0.01, 7.28, 21.9], [-0.04, 9.79, 21.87], [2.86, 5.7, 22.73], [-1.2, 2.86, 23.6], [1.24, 8.58, 23.69], [-0.15, 10.0, 23.82], [-0.01, 7.1, 23.92], [1.34, 5.67, 23.94], [4.5, 5.77, 23.68], [-2.77, 2.79, 24.72], [-0.01, 10.33, 25.76], [2.0, 6.11, 25.76], [0.36, 7.02, 25.82], [0.12, 7.4, 37.54], [-2.12, 8.39, 37.61], [-2.16, 8.55, 35.22], [0.13, 7.39, 35.3], [0.12, 7.42, 32.83], [-2.16, 8.56, 32.83], [-2.14, 8.59, 30.43], [0.12, 7.43, 30.38], [0.1, 7.39, 27.95], [-1.98, 8.56, 28.1], [4.68, 5.12, 37.54], [2.44, 6.11, 37.61], [2.4, 6.27, 35.22], [4.69, 5.11, 35.3], [4.68, 5.14, 32.83], [2.4, 6.28, 32.83], [2.4, 6.28, 30.4], [4.69, 5.14, 30.26], [4.76, 5.11, 27.78], [2.23, 6.3, 27.99], [-3.3, 6.26, 37.54], [0.16, 1.55, 37.61], [0.12, 1.71, 35.22], [-3.29, 6.25, 35.3], [-3.3, 6.28, 32.83], [0.12, 1.72, 32.83], [0.1, 1.7, 30.41], [-3.3, 6.29, 30.46], [-3.18, 6.34, 28.1], [-0.05, 1.71, 28.09], [1.26, 3.98, 37.54], [-0.98, 4.97, 37.61], [-1.02, 5.13, 35.22], [1.27, 3.97, 35.3], [1.26, 4.0, 32.83], [-1.02, 5.14, 32.83], [-1.01, 5.14, 30.45], [1.26, 4.0, 30.39], [1.23, 3.95, 28.04], [-0.94, 5.07, 28.11], [-2.16, 2.84, 37.54], [1.3, 9.53, 37.61], [1.26, 9.69, 35.22], [-2.15, 2.83, 35.3], [-2.16, 2.86, 32.83], [1.26, 9.7, 32.83], [1.25, 9.7, 30.44], [-2.16, 2.84, 30.32], [-2.24, 2.88, 27.97], [1.21, 9.75, 28.19]], "largest_force_eV_per_A": 0.079}, "notes_on_the_results": {"warnings": ["MgAl₂O₄'s bare levels, and so the dipole, are those of its partly filled plane, and may be far from a real surface's. So may the line-up, where the crystals hardly bond.", "The joined cell has rearranged, moving an atom of O in MgAl₂O₄ by 2.5 Å, and another search could end elsewhere.", "The crystals have begun to react or mix, and the values include that. These atoms have lost at least half of their shortest bonds to their own crystal, and are bonded to the other: 1 O of MgAl₂O₄ (from Al to Pa).", "Alone, the slab of MgAl₂O₄ has rearranged, moving an atom of O by 2.8 Å. Its bare levels are that slab's, and the work is measured against it.", "The method joins the film to the table's slab again only where under 0.5 J/m² of work is left, so this joined cell is the search's own, and may not be the lowest. A lower one would have a higher work, and could have another line-up and dipole.", "The comparison with measurements had each search's own bare slabs and joined cell, so it doesn't test a work that is found this way."]}, "run_times": ["structure search with the learned potential PET-MAD and D3 (176 atoms): 432 s on 16 vCPUs (AMD EPYC).", "r²SCAN+rVV10 potentials and edges of a bulk crystal in our DFT code (14 atoms): 4 s on 16 vCPUs (AMD EPYC).", "HSE06 band edges of a bulk crystal in our DFT code (14 atoms): 11 s on 16 vCPUs (Intel Xeon).", "r²SCAN+rVV10 relaxation of a slab in our DFT code, 3 runs (50 to 176 atoms): 535 to 3,716 s each on 16 vCPUs (Intel Xeon).", "r²SCAN+rVV10 single point of a slab in our DFT code, 2 runs (50 to 176 atoms): 250 to 4,724 s each on 16 vCPUs (Intel Xeon).", "r²SCAN+rVV10 relaxation of a slab in our DFT code (126 atoms): 100 s on 16 vCPUs (Intel Xeon).", "r²SCAN+rVV10 single point of a slab in our DFT code (126 atoms): 168 s on 16 vCPUs (Intel Xeon).", "r²SCAN+rVV10 single point of the table's slab in our DFT code (126 atoms): 104 s on 16 vCPUs (Intel Xeon).", "HSE06 band edges of MgAl₂O₄, at listed points and over the zone, in our DFT code (14 atoms): 17 s on 16 vCPUs (AMD EPYC)."]}